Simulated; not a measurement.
{"formula": "Zn4MnSe5", "space_group": "I-4", "property": "Bader charges", "method": {"name": "r²SCAN+rVV10, with Bader's analysis of the density", "program": "our DFT code", "known_error": "In our tests on over 100 crystals, our DFT code's and VASP's mean charges of an element differed by 0.01 e in the median, and by about 0.3 e at most, in perchlorates, where our DFT code's match a calculation with all the electrons."}, "notes": ["Sites are numbered by element in the order of the structure's list, and are given only where an element's atoms differ by 0.05 e or more.", "A Bader charge is not an oxidation state: in a salt it's usually smaller, and in an alloy it also counts how the atoms share the space.", "Our own script averages the atoms' charges, and gives any maximum of the density on a bond between two like atoms of a non-metal or metalloid to those atoms.", "The remaining notes are on the crystal's structure and ground state.", "Without a U, the gap in r²SCAN+rVV10 of a compound with moments on an open d shell can be several times too narrow.", "r²SCAN+rVV10 can choose the wrong magnetic order, or give one to a crystal that really has none."], "values": {"mean_charges_e": {"Zn": 0.83, "Mn": 1.13, "Se": -0.89}, "charges_of_unlike_sites_e": {"Se1": -0.82, "Se2": -0.9}, "mean_basin_volumes_Å3": {"Zn": 14.5, "Mn": 15.2, "Se": 31.2}}, "structure": {"cell": {"a": 8.979, "c": 5.685}, "sites": [["Zn", "8g", 0.0998, 0.3022, 0.5007], ["Mn", "2a", 0, 0, 0], ["Se", "2c", 0, 0.5, 0.25], ["Se", "8g", 0.1027, 0.7962, 0.7425]], "relaxed_in": "r²SCAN+rVV10", "starting_structure": "a guess, made by putting other elements into a structure that a learned potential had relaxed, and scaling its cell"}, "ground_state": {"method": "r²SCAN+rVV10", "program": "our DFT code", "energy_above_hull_meV_per_atom": 14, "magnetic_order": "antiferromagnetic"}, "run_times": {"this_property": ["Our DFT code, r²SCAN+rVV10 single point with Bader charges (20 atoms, 90 k-points, spin-polarised): 74 s on 16 vCPUs (Intel Xeon)."]}}